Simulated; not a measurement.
{"formula": "La2MoN4", "space_group": "P2_1/c", "property": "elastic stiffness", "method": {"name": "r²SCAN, from the stresses under strains of about 1% with the atoms relaxed, at 0 K", "program": "dft", "known_error": "In our tests of r²SCAN on semiconductors and insulators without moments, the bulk modulus was typically 6% from the measured one (167 crystals), and the shear modulus 4%, mostly too high (57)."}, "notes": ["The constants are the independent ones, in Voigt's notation, with x along a and y in the plane of a and b.", "The first three moduli are a polycrystal's, as Hill's means of Reuss's and Voigt's bounds, and they give the sound speeds and the Debye temperature. The hydrostatic bulk modulus is a single crystal's, in the limit of zero pressure. The minimum conductivity is Cahill's estimate of what vibrations alone would carry in the same solid fully disordered, at high temperature, and isn't the crystal's.", "An elastically stable crystal can still have unstable vibrations.", "The remaining notes are on the crystal's structure and ground state.", "The gap in r²SCAN is typically 20 to 30% too narrow, by our tests."], "values": {"bulk_modulus_GPa": 122, "shear_modulus_GPa": 53.9, "young_modulus_GPa": 141, "poisson_ratio": 0.31, "elastically_stable": true, "elastic_constants_GPa": {"C11": 191, "C12": 76.4, "C13": 88.0, "C22": 237, "C23": 77.7, "C33": 192, "C44": 53.0, "C55": 40.5, "C66": 58.7, "C15": -6.4, "C25": 0.2, "C35": 11.5, "C46": -5.6}, "density_g_per_cm3": 6.34, "hydrostatic_bulk_modulus_GPa": 122, "bulk_modulus_bounds_GPa": [122, 123], "shear_modulus_bounds_GPa": [52.3, 55.6], "universal_anisotropy_index": 0.32, "bulk_over_shear_modulus": 2.27, "young_moduli_along_x_y_z_GPa": [140, 194, 138], "linear_compressibilities_along_x_y_z_per_TPa": [2.94, 2.3, 2.96], "longitudinal_sound_speed_km_per_s": 5.54, "transverse_sound_speed_km_per_s": 2.92, "mean_sound_speed_km_per_s": 3.26, "debye_temperature_K": 385, "minimum_lattice_thermal_conductivity_W_per_m_K": 0.99}, "structure": {"cell": {"a": 5.995, "b": 7.397, "c": 11.405, "beta": 117.04}, "sites": [["La", "4e", 0.0249, 0.0055, 0.3011], ["La", "4e", 0.2977, 0.6591, 0.5682], ["Mo", "4e", 0.3506, 0.218, 0.585], ["N", "4e", 0.1309, 0.1671, 0.1362], ["N", "4e", 0.266, 0.5196, 0.0572], ["N", "4e", 0.2794, 0.1773, 0.9234], ["N", "4e", 0.3108, 0.7473, 0.7971]], "relaxed_in": "r²SCAN", "starting_structure": "a guess, made by putting other elements into another crystal's structure, and relaxing or resizing it with learned potentials"}, "ground_state": {"method": "r²SCAN", "program": "dft", "energy_above_hull_meV_per_atom": 0, "magnetic_order": "none"}, "run_times": {"this_property": ["r²SCAN relaxation in a fixed cell for the elastic constants, 9 runs (28 atoms, 40 k-points): from 24 s (3 steps) to 71 s (5 steps) on 16 vCPUs, summing to 7.6 min."]}}